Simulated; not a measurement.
{"reaction": "IrH(CO)3 + NH3 → IrH2(NH2)(CO)3", "what": "Oxidative addition in the gas: the metal inserts into the N–H bond of NH3.", "about": "One reaction of two uncharged molecules in the gas. The first is a precursor for atomic layer or chemical vapour deposition, a fragment of one or the product of its earlier exchanges, and the other a co-reactant, etchant, by-product or radical that it may meet. Such reactions run where doses overlap, and are only analogues of those on a surface. The reaction was listed by rule, so the same pair may react faster in another way, and its molecules may never have been made. Each is taken as a monomer, though some, such as BH3 and many of Al's, dimerise. Formulas show which atoms are joined, and no multiple bonds.", "method": {"program": "PySCF 2.15.1, in Gaussian basis sets with density fitting. Elements beyond Kr have scalar-relativistic core potentials, and lighter ones no relativity.", "search": "The learned potential OrbMol-v2 searched each molecule's shapes, conformers and spins. It sought the path from random guesses with the bonds half made, and by drawing the free molecules together, and followed each saddle down on both sides. Isomers of one complex are taken to interconvert freely.", "structures": "The lowest few forms of each molecule and the lowest path's saddles were relaxed in ωB97X-D3(BJ), in def2-TZVP with def2-SVP on C and H. So were that path's intermediates, and the reactants' complex and the deepest one where the potential binds them by over 34 kJ/mol, in one whole spin. That functional also gave the harmonic vibrations (by finite differences), the dipoles, the Mayer bond orders and the Hirshfeld charges, whose free atoms are spherical, spin-restricted Hartree–Fock ones.", "energies": "Single points on those structures in def2-TZVPD, with no counterpoise correction. ωB97M-V is the main method, and each molecule has the spin that is lowest in it. Open shells are unrestricted, and so is a singlet saddle, pair's complex or molecule with a partly filled d shell, where ωB97X-D3(BJ) finds that lower. Those states were tested for stability only in that functional, from which the others start. The d⁰ molecules of Cr, Ru and Os were tested too, unless a doubt says otherwise, but are taken as open shells only where all four functionals prefer that by 8 kJ/mol or more, since exact exchange favours it. Other singlet molecules are restricted and untested. r²SCAN has no exact exchange, and usually puts barriers too low. Spin–orbit coupling is left out, but for the levels of free O, OH and halogen atoms, which are from separate first-order PBE0 runs in our DFT code.", "CCSD(T)": "On restricted Hartree–Fock orbitals with a frozen core, in def2-TZVPP, plus MP2's change on going to def2-QZVPP. It isn't extrapolated to a complete basis. Transition metals' outer s and p shells, and the d shells of Ga to Br and In to I, are correlated in these valence bases with no counterpoise correction, which overbinds their saddles and complexes (by up to 26 kJ/mol, or 39%, in a few tests in MP2).", "thermal_terms": "Ideal gases at 1 bar, of rigid rotors with unscaled harmonic vibrations, each in one conformer. The entropy of modes under about 100 cm⁻¹ is damped by Grimme's formula. All the methods share these terms.", "rates": "Transition-state theory from the free reactants over each saddle, with Eckart's tunnelling. That is in series with their meeting, as hard spheres 5 Å across, and with the products' parting, by detailed balance with such a meeting (or for a single product, with its falling apart at kT/h). They're forward rates, in the limit of high pressure, with any complex in a steady state. An error of 10 kJ/mol changes one eightfold at 300 °C. The shared entropies' error can be tenfold too, and isn't in the spread."}, "known_errors": ["Against measurements on small molecules, ωB97M-V missed three of our five marks. Its reaction enthalpies are off by 7 kJ/mol on average (8%) in 27 cases with no transition metal, which passed, and by 20 (24%) in 14 with one, which missed. Its 16 rates of abstraction are off threefold on average, which passed. Its 12 other rates are off twentyfold, and their changes between like cases by 106%, which missed. The worst are its only two of transition metals: Ti(NMe2)4 with NH3 is ten million times too slow, for no known reason, and Fe(CO)4 with H2, which changes spin, 20,000 times too fast. Its 20 activation energies are off by 7 kJ/mol (42%), which missed. In that order CCSD(T), which lacks that Ti case, is off by 6%, 16%, elevenfold, eightfold and 21%. Four more cases have no calculated rate. Nearly all the rates are of silanes and germanes, and none is of Mo, W, Ru, Rh or Ir, nor of an exchange between centres, a silylation, an addition to an oxo or a transfer of O.", "In 47 random cases with a rate, most of them small, a separate search from other random starts gave one over ten times higher in 1 (2%), by 300,000 times, and over ten times lower in 2.", "DFT refines only the potential's lowest saddle for a stage, unless that fails. "], "molecules": {"IrH(CO)3": {"spin": "singlet", "charges_e": ["Ir -0.10"], "dipole_D": 0.53, "symmetry_number": 2}, "NH3": {"spin": "singlet", "reacting_bonds": ["N–H 1.01 Å, order 1.00"], "charges_e": ["N -0.33"], "dipole_D": 1.7, "symmetry_number": 3}, "IrH2(NH2)(CO)3": {"spin": "singlet", "reacting_bonds": ["Ir–N 2.09 Å, order 0.78", "Ir–H 1.61 Å, order 0.82"], "charges_e": ["Ir +0.09"], "dipole_D": 1.64, "symmetry_number": 1}}, "the_parted_bond_in_the_product": "N–H 2.59 Å, order 0.03", "reaction_enthalpy_at_298_K_kJ_mol": {"ωB97M-V": 17.0, "PW6B95-D3(BJ)": 36.9, "PBE0-D3(BJ)": 25.7, "r²SCAN-D4": 16.9, "CCSD(T)": 15.1, "range": "21.8 kJ/mol, 98% of their mean size", "signs": "agree"}, "of_which_zero_point_kJ_mol": 5.6, "reaction_entropy_at_298_K_J_mol_K": -142.8, "ωB97M-V_reaction_free_energy_at_1_bar_kJ_mol": {"100 °C": 70.6, "200 °C": 85.2, "300 °C": 99.6, "400 °C": 114.0}, "paths": [{"whole_spin": "singlet", "tries": 256, "path": "The lowest found. A lower one may exist.", "stages": [{"saddle_between": "the reactants' complex and the product, by descents in DFT", "imaginary_mode_cm-1": "1412i", "enthalpy_over_the_free_reactants_at_298_K_kJ_mol": {"ωB97M-V": 123.3, "PW6B95-D3(BJ)": 138.0, "PBE0-D3(BJ)": 121.7, "r²SCAN-D4": 112.6, "CCSD(T)": 122.3, "range": "25.4 kJ/mol, 21% of their mean size", "signs": "agree"}, "of_which_zero_point_kJ_mol": -2.4, "entropy_at_298_K_J_mol_K": -144.5, "parting": ["N–H 1.45 Å, order 0.31"], "forming": ["Ir–N 2.16 Å, order 0.58", "Ir–H 1.66 Å, order 0.56"], "charge_on_the_first_reactants_atoms_e": 0.05, "structure_Å": "Ir 0.00 0.00 0.00; C -1.22 1.44 -0.56; O -1.88 2.30 -0.90; C -0.09 -0.98 -1.62; O -0.09 -1.58 -2.60; C -1.11 -1.06 1.33; O -1.66 -1.69 2.09; H 1.22 -1.01 0.34; N 1.10 1.38 1.25; H 1.59 0.86 1.96; H 1.26 1.06 -0.16; H 0.49 2.07 1.66"}], "lowest_complexes_found": [{"what": "the reactants' complex", "enthalpy_over_the_free_reactants_at_298_K_kJ_mol": {"ωB97M-V": -36.8, "PW6B95-D3(BJ)": -27.9, "PBE0-D3(BJ)": -42.3, "r²SCAN-D4": -47.0, "range": "19.1 kJ/mol, 50% of their mean size", "signs": "agree"}, "entropy_at_298_K_J_mol_K": -137.6, "parting": ["N–H 1.01 Å, order 0.98"], "forming": ["Ir–N 2.32 Å, order 0.25", "Ir–H 2.82 Å, order 0.00"], "charge_on_the_first_reactants_atoms_e": -0.24}]}], "rates": {"°C": [100, 200, 300, 400], "log10_rate_constant_cm3_per_molecule_and_s": {"ωB97M-V": [-30.5, -27.0, -24.6, -22.9], "PW6B95-D3(BJ)": [-32.6, -28.6, -25.9, -24.0], "PBE0-D3(BJ)": [-30.3, -26.8, -24.5, -22.7], "r²SCAN-D4": [-29.0, -25.8, -23.6, -22.0], "CCSD(T)": [-30.4, -26.9, -24.5, -22.8], "range": [3.6, 2.8, 2.3, 2.0]}, "ωB97M-V_log10_chance_per_collision": [-21.3, -17.8, -15.4, -13.7], "ωB97M-V_limited_at_300_°C_by": "a saddle", "ωB97M-V_tunnelling_factor_at_the_highest_saddle": [5.0, 2.4, 1.8, 1.5]}, "doubts": ["A single product has to lose its energy in collisions, so at a reactor's low pressure the rate can be far lower, or the product may fall apart in another way."], "run_times": ["search over shapes, conformers and spins, with the learned potential OrbMol-v2, 3 runs (4 to 12 atoms): 12 to 67 s each on 4 vCPUs (AMD EPYC).", "ωB97X-D3(BJ) relaxations and vibrations, and single points in four functionals, in PySCF (8 atoms): 1,010 s on 16 vCPUs (AMD EPYC).", "ωB97X-D3(BJ) relaxations and vibrations, and single points in four functionals, in PySCF (4 atoms): 16 s on 4 vCPUs (AMD EPYC).", "ωB97X-D3(BJ) relaxations and vibrations, and single points in four functionals, in PySCF (12 atoms): 861 s on 8 vCPUs (AMD EPYC).", "search for a reaction's path, with the learned potential OrbMol-v2, 3 runs (12 atoms): 223 to 539 s each on 16 vCPUs (AMD EPYC).", "ωB97X-D3(BJ) saddle search and vibrations, and single points in four functionals, in PySCF (12 atoms): 1,908 s on 8 vCPUs (Intel Xeon).", "ωB97X-D3(BJ) relaxation of a complex, its vibrations, and single points in four functionals, in PySCF (12 atoms): 1,002 s on 8 vCPUs (Intel Xeon).", "CCSD(T) in a triple-zeta basis, and MP2 in that and a quadruple-zeta one, in PySCF, 3 runs (8 to 12 atoms): 777 to 2,744 s each on 16 vCPUs (AMD EPYC, Intel Xeon).", "CCSD(T) in a triple-zeta basis, and MP2 in that and a quadruple-zeta one, in PySCF (4 atoms): 8 s on 4 vCPUs (AMD EPYC)."]}